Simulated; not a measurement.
{"formula": "Sc2Mg2Zn", "space_group": "I4/mmm", "property": "plasma frequency and Fermi velocity", "method": {"name": "r²SCAN", "program": "The DFT code and BoltzTraP2 26.3.1", "known_error": "In our tests on 28 metals, its plasma frequencies missed the measured ones by 13% in the median and were mostly too high, most of all in the magnets Fe and FeSn, at 1.7 and 2.6 times the measured."}, "notes": ["BoltzTraP2 interpolated the bands from 675 irreducible k-points. The sums over the Fermi surface are at 300 K, without spin–orbit coupling. The plasma frequency is Drude's, unscreened. All electrons are taken to have one mean free path λ, which isn't calculated. Correlations that make electrons heavier are left out.", "These are the figures of the magnetic order that is given, and can change much with that order."], "caution": "The crystal's structure or ground state is in some doubt; see the notes after the results.", "structure": {"cell": {"a": 3.342, "c": 19.051}, "sites": [["Sc", "4e", 0, 0, 0.4149], ["Mg", "4e", 0, 0, 0.1991], ["Zn", "2a", 0, 0, 0]], "relaxed_in": "r²SCAN", "starting_structure": "a guess, made by putting other elements into another crystal's structure, and relaxing or resizing it with learned potentials"}, "values": {"plasma_frequency_eV": 3.08, "rms_fermi_velocity_1e5_m_per_s": 3.34, "resistivity_times_mean_free_path_1e-16_ohm_m2": 19.0, "lowest_plasma_frequency_eV": 2.65, "highest_plasma_frequency_eV": 3.27, "resistivity_times_mean_free_path_along_best_axis_1e-16_ohm_m2": 17.6, "resistivity_times_mean_free_path_along_worst_axis_1e-16_ohm_m2": 22.3}, "ground_state": {"method": "r²SCAN", "program": "dft", "energy_above_hull_meV_per_atom": 9, "magnetic_order": "antiferromagnetic"}, "notes_on_the_results": {"notes": ["The plasma frequency is 3.27 eV in the ab plane and 2.65 along c, with a root mean square of 3.08. On their own k-mesh, these sums have 0.69 states per eV and atom at the Fermi level.", "The resistivity times λ is 17.6 × 10⁻¹⁶ Ω m² in the ab plane and 22.3 along c, with a harmonic mean of 19.0.", "The remaining notes are on the crystal's structure and ground state.", "DFT often gives a metal weak moments that the real one lacks, so this one's may not be real."]}, "run_times": {"this_property": ["r²SCAN single point with band energies, 7 runs (10 atoms, 512 k-points, spin-polarised): from 17 s (bands at 56 k-points) to 35 s (bands at 675 k-points) on 16 vCPUs (AMD EPYC), summing to 3.0 min.", "BoltzTraP2, band interpolation and Boltzmann transport, 4 runs (10 atoms, 18 bands): from 9 s (56 irreducible k-points) to 19 s (675 irreducible k-points) on 4 vCPUs (AMD EPYC), summing to 52 s.", "Together these used 52 vCPU-minutes."]}}